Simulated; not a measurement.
{"material": "I-42d CuBSe₂(101) on Cmce P(010)", "family": "junctions of semiconductors and insulators", "design": {"substrate": "P", "film": "CuBSe2", "fit": 1}, "method": "One abrupt interface between two stoichiometric slabs in vacuum, at 0 K, with the film strained to the substrate. Indices are on the axes of each space group's standard setting. Each crystal was relaxed beforehand in r²SCAN+rVV10 in VASP. The learned potential PET-MAD ranked its faces and endings, and with D3 chose the arrangement, and but for magnetic metals and some other magnets set the film's thinning and inner displacements and each slab's far face, which DFT holds as they are. r²SCAN+rVV10 in our DFT code (PAW, 480 eV, dipole correction) relaxed up to 6 Å on each side of the interface, and the same atoms of each slab alone, for up to three pairs of endings. The values are those of the pair with the highest work of separation less the cost of its two cuts, which is the potential's less what the bare slabs gain in DFT. Band edges are those of the unstrained bulk crystals in HSE06, plus any spin–orbit shift from r²SCAN in VASP, lined up by the atoms' potentials in each slab's middle, and followed to the interface along any field there.", "check_against_measurements": {"summary": "The valence offsets were compared with published measurements on 103 pairs, whatever face was measured, and the conduction offsets on 40, many of them derived from measured gaps. They were 0.91 and 0.93 eV off (root mean square). Half of the valence offsets were within 0.38 eV, but 19 missed by over 1 eV, and the worst by 3.9 eV. Sorted afterwards, those with a face that is said to be made neutral by a partly filled plane, or with a warning of a field, did no better than predicting no change, and those with a gap of over 6 eV were about 1.2 eV off. The work and the dipole are unchecked. About a fifth of the library was added after this comparison: most of its magnets, ordered alloys and semimetals, every crystal of over 24 atoms, and those with Pr, Nd or a noble gas.", "properties": {"valence offset": {"bar": "missed, with a mean error in a change of 0.92 eV, against a bar of 0.35 and 1.76 for predicting no change", "least_change_taken_as_resolved": "0.95 eV"}, "conduction offset": {"bar": "missed, with a mean error in a change of 0.70 eV, against a bar of 0.35 and 1.42 for predicting no change", "least_change_taken_as_resolved": "0.95 eV"}}}, "known_limit": "Our DFT code often warns that a k-mesh, which is shifted off Γ, lacks the crystal's symmetry. For 107 bulk crystals with that warning, the HSE06 gaps were within 0.1 eV of VASP's. Its effect on the slabs is untested.", "warnings": ["Nothing tests how far the two crystals would react in time, or whether this interface could be grown. Other faces, endings or oxygen contents can give very different values."], "caution": "Some of these results are doubtful; see the notes after them.", "substrate": {"formula": "P", "space_group": "Cmce", "lattice_lengths_A": [3.287, 10.659, 4.484], "face": "(010)", "cells_in_the_ending": 1, "outer_planes_before_relaxing": "P₂, P₂ at 2.1 Å", "hse06_gap_eV": 0.39, "r2scan_rvv10_gap_without_spin_orbit_coupling_eV": 0.01, "spin_orbit_coupling_included": false, "bare_ionisation_energy_eV": 4.66, "bare_electron_affinity_eV": 4.27}, "film": {"formula": "CuBSe2", "space_group": "I-42d", "lattice_lengths_A": [5.273, 5.273, 9.643], "face": "(101)", "cells_in_the_ending": 1, "outer_planes_before_relaxing": "Cu, Se at 0.6 Å, Cu at 1.2 Å, Se at 1.9 Å", "on_the_relaxed_bare_face": "each element's outermost atom lies at a depth of 0.0 Å for Se, 0.2 Å for Cu and 1.9 Å for B", "note": "The lattice lengths are the unstrained crystal's, and the bare levels the strained film's.", "hse06_gap_eV": 2.34, "r2scan_rvv10_gap_without_spin_orbit_coupling_eV": 1.66, "spin_orbit_coupling_included": true, "bare_ionisation_energy_eV": 5.24, "bare_electron_affinity_eV": 2.9}, "fit": "3 cells of CuBSe₂(101) on 6 of P(010), with [13-1] along [10-2], in 88.4 Å² and 216 atoms; the film is strained by +2.6% and −0.9% in the plane and −0.5% along its normal", "values": {"valence_offset_eV": -0.2, "conduction_offset_eV": 1.75, "work_of_separation_J_per_m2": 0.54, "shortest_distance_across_A": 2.23, "interface_dipole_eV": 0.38, "alignment": "straddling (type I), with the lower conduction edge in P and the higher valence edge in P"}, "standard_errors": {"valence_offset_eV": 0.2, "conduction_offset_eV": 0.2, "interface_dipole_eV": 0.2}, "definitions": {"valence_offset_eV": "The film's valence edge less the substrate's.", "conduction_offset_eV": "The film's conduction edge less the substrate's.", "work_of_separation_J_per_m2": "The energy to part the interface into two relaxed slabs, with the film still strained.", "shortest_distance_across_A": "The shortest distance between an atom of the substrate and one of the film.", "interface_dipole_eV": "How far joining raises the film's levels against the substrate's, from where a common vacuum level puts them.", "standard_errors": "Rough allowances for tied endings, a field in a slab, charge in r²SCAN's bands or a semimetal's gap on the k-mesh. They aren't statistical, and leave out the method's own error."}, "search": ["the learned potential PET-MAD, with D3's dispersion, relaxed 32 placings of 2 pairs of endings, and has a work of separation of 0.62 J/m² for this one", "P ends, before relaxing and in one cell of its face, in P₂, P₂ at 2.1 Å", "CuBSe₂ ends, before relaxing and in one cell of its face, in Cu, Se at 0.6 Å, Cu at 1.2 Å, Se at 1.9 Å"], "other_endings": ["in the same DFT with CuBSe₂ ending in Se, B at 0.4 Å, Se at 0.9 Å, B at 1.5 Å, which ranks 0.25 J/m² behind: valence offset −1.24 eV, conduction offset +0.71 eV, dipole −0.14 eV and work of separation 0.26 J/m², with a bare ionisation energy of 5.77 eV for CuBSe₂ and Se–P nearest across (its joined cell's furthest atom, of B, moved 0.83 Å)"], "bonding": "shortest distance across 2.23 Å (Cu–P, the film's atom first); contacts within 1.17 times their covalent radii and 0.7 Å of both atoms' shortest: Cu–P 5.7 per nm² at 2.23–2.54 Å", "structure": {"cell_A": [[3.287, 8.967, 0.0], [-9.861, 0.0, 0.0], [0.0, 0.0, 57.6]], "symbols": "P P P P P P P P P P P P P P P P P P P P P P P P P P P P P P P P P P P P P P P P P P P P P P P P P P P P P P P P P P P P P P P P P P P P P P P P P P P P P P P P P P P P P P P P P P P P P P P P P P P P P P P P P P P P P P P P P P P P P P P P Se B Se B Se Cu Se Cu Se B Se B Se Cu Se Cu Se B Se B Se Cu Se Cu Se B Se B Se Cu Se Cu Se B Se B Se Cu Se Cu Se B Se B Se Cu Se Cu Se B Se B Se Cu Se Cu Se B Se B Se Cu Se Cu Se B Se B Se Cu Se Cu Se B Se B Se Cu Se Cu Se B Se B Se Cu Se Cu Se B Se B Se Cu Se Cu", "substrate_atoms": 120, "positions_from_the_learned_potential_A": [[-4.94, 1.89, 7.22], [-6.58, 0.44, 7.21], [-4.94, 2.67, 9.31], [-6.58, 4.14, 9.3], [-6.57, 1.85, 12.52], [-4.93, 0.39, 12.52], [-6.57, 2.63, 14.63], [-4.93, 4.1, 14.63], [-4.93, 1.85, 17.85], [-6.57, 0.39, 17.85], [-4.93, 2.63, 19.96], [-6.57, 4.1, 19.96], [-6.57, 1.85, 23.18], [-4.93, 0.39, 23.18], [-6.57, 2.63, 25.29], [-4.93, 4.1, 25.29], [-4.95, 1.8, 28.61], [-6.54, 0.29, 28.65], [-4.91, 2.6, 30.73], [-6.62, 4.02, 30.55], [-4.94, 6.38, 7.22], [-6.58, 4.92, 7.21], [-4.94, 7.16, 9.31], [-6.58, 8.62, 9.3], [-6.57, 6.34, 12.52], [-4.93, 4.87, 12.52], [-6.57, 7.11, 14.63], [-4.93, 8.58, 14.63], [-4.93, 6.34, 17.85], [-6.57, 4.87, 17.85], [-4.93, 7.11, 19.96], [-6.57, 8.58, 19.96], [-6.57, 6.34, 23.18], [-4.93, 4.87, 23.18], [-6.57, 7.11, 25.29], [-4.93, 8.58, 25.29], [-4.94, 6.27, 28.39], [-6.58, 4.79, 28.44], [-4.98, 6.93, 30.52], [-6.54, 8.48, 30.69], [-1.65, 1.89, 7.22], [-3.3, 0.44, 7.21], [-1.65, 2.67, 9.31], [-3.3, 4.14, 9.3], [-3.29, 1.85, 12.52], [-1.64, 0.39, 12.52], [-3.29, 2.63, 14.63], [-1.64, 4.1, 14.63], [-1.64, 1.85, 17.85], [-3.29, 0.39, 17.85], [-1.64, 2.63, 19.96], [-3.29, 4.1, 19.96], [-3.29, 1.85, 23.18], [-1.64, 0.39, 23.18], [-3.29, 2.63, 25.29], [-1.64, 4.1, 25.29], [-1.63, 1.81, 28.67], [-3.28, 0.36, 28.47], [-1.65, 2.72, 30.77], [-3.33, 4.15, 30.63], [-1.65, 6.38, 7.22], [-3.3, 4.92, 7.21], [-1.65, 7.16, 9.31], [-3.3, 8.62, 9.3], [-3.29, 6.34, 12.52], [-1.64, 4.87, 12.52], [-3.29, 7.11, 14.63], [-1.64, 8.58, 14.63], [-1.64, 6.34, 17.85], [-3.29, 4.87, 17.85], [-1.64, 7.11, 19.96], [-3.29, 8.58, 19.96], [-3.29, 6.34, 23.18], [-1.64, 4.87, 23.18], [-3.29, 7.11, 25.29], [-1.64, 8.58, 25.29], [-1.66, 6.27, 28.46], [-3.3, 4.78, 28.47], [-1.61, 6.95, 30.59], [-3.3, 8.37, 30.74], [-8.23, 1.89, 7.22], [-0.01, 0.44, 7.21], [-8.23, 2.67, 9.31], [-0.01, 4.14, 9.3], [-0.0, 1.85, 12.52], [-8.22, 0.39, 12.52], [-0.0, 2.63, 14.63], [-8.22, 4.1, 14.63], [-8.22, 1.85, 17.85], [0.0, 0.39, 17.85], [-8.22, 2.63, 19.96], [-0.0, 4.1, 19.96], [-0.0, 1.85, 23.18], [-8.22, 0.39, 23.18], [-0.0, 2.63, 25.29], [-8.22, 4.1, 25.29], [-8.22, 1.71, 28.44], [-0.04, 0.3, 28.59], [-8.22, 2.48, 30.51], [0.08, 4.07, 30.54], [1.64, 6.38, 7.22], [-0.01, 4.92, 7.21], [1.64, 7.16, 9.31], [-0.01, 8.62, 9.3], [-0.0, 6.34, 12.52], [1.64, 4.87, 12.52], [-0.0, 7.11, 14.63], [1.64, 8.58, 14.63], [1.64, 6.34, 17.85], [-0.0, 4.87, 17.85], [1.64, 7.11, 19.96], [-0.0, 8.58, 19.96], [-0.0, 6.34, 23.18], [1.64, 4.87, 23.18], [-0.0, 7.11, 25.29], [1.64, 8.58, 25.29], [1.65, 6.27, 28.47], [0.0, 4.81, 28.45], [1.63, 7.06, 30.58], [-0.04, 8.51, 30.53], [-9.38, 1.23, 50.39], [0.46, 3.0, 49.49], [-1.28, 4.0, 49.68], [3.04, 8.93, 48.97], [-7.79, 3.65, 48.58], [-2.39, 2.9, 47.84], [-4.65, 3.28, 47.23], [-8.77, 2.6, 46.67], [-1.06, 3.29, 45.9], [-0.9, 5.32, 45.51], [-7.18, 3.08, 44.94], [-1.84, 2.1, 44.38], [-3.86, 2.62, 44.01], [-8.28, 1.87, 43.21], [-0.68, 2.37, 42.65], [-0.4, 4.64, 42.04], [-6.95, 2.35, 41.3], [-1.32, 1.4, 40.92], [-3.21, 2.16, 40.34], [-3.35, 4.16, 39.77], [0.11, 1.7, 39.41], [0.07, 3.93, 38.61], [-2.18, 4.42, 38.04], [-0.76, 0.73, 37.39], [1.42, 4.43, 36.77], [-2.8, 3.44, 36.3], [-9.05, 1.26, 35.69], [0.69, 3.33, 35.2], [-1.35, 3.74, 34.75], [-6.07, 3.03, 34.36], [-8.15, 3.5, 33.48], [-1.79, 2.26, 32.94], [-4.99, 4.22, 50.39], [-5.02, 5.99, 49.49], [-6.76, 6.99, 49.68], [-5.73, 2.95, 48.97], [-3.41, 6.64, 48.58], [1.99, 5.89, 47.84], [-0.27, 6.27, 47.23], [-4.39, 5.58, 46.67], [-6.54, 6.28, 45.9], [-6.38, 8.31, 45.51], [-2.79, 6.07, 44.94], [-7.31, 5.09, 44.38], [0.53, 5.61, 44.01], [-3.89, 4.86, 43.21], [-6.16, 5.36, 42.65], [-5.88, 7.63, 42.04], [-2.57, 5.34, 41.3], [-6.8, 4.39, 40.92], [1.17, 5.15, 40.34], [1.03, 7.15, 39.77], [-5.37, 4.69, 39.41], [-5.41, 6.92, 38.61], [2.2, 7.43, 38.05], [-6.27, 3.7, 37.43], [-4.07, 7.42, 36.75], [1.61, 6.44, 36.31], [-4.67, 4.22, 35.76], [-4.84, 6.27, 35.22], [-6.86, 6.67, 34.77], [-1.73, 6.05, 34.33], [-3.87, 6.28, 33.46], [1.65, 5.32, 31.97], [-0.61, 7.21, 50.39], [-3.93, 0.01, 49.49], [-5.66, 1.01, 49.68], [-1.34, 5.94, 48.97], [-2.32, 0.66, 48.58], [-3.48, 8.88, 47.84], [-9.03, 0.3, 47.23], [-0.0, 8.57, 46.67], [-5.45, 0.3, 45.9], [-5.28, 2.33, 45.51], [-1.7, 0.1, 44.94], [-2.93, 8.07, 44.38], [-4.95, 8.6, 44.01], [0.49, 7.84, 43.21], [-1.78, 8.35, 42.65], [-4.79, 1.66, 42.04], [1.81, 8.33, 41.3], [-2.42, 7.38, 40.92], [-4.31, 8.14, 40.34], [-7.73, 1.17, 39.77], [-0.99, 7.68, 39.41], [-4.31, 0.94, 38.61], [-6.57, 1.44, 38.04], [-1.91, 6.69, 37.44], [-2.95, 1.43, 36.75], [-7.19, 0.46, 36.31], [-0.31, 7.18, 35.78], [-3.68, 0.24, 35.24], [-5.72, 0.76, 34.81], [2.67, 8.96, 34.36], [-2.76, 0.24, 33.46], [-3.17, 8.44, 32.98]], "relaxed_positions_A": [[-4.94, 1.89, 7.22], [-6.58, 0.44, 7.21], [-4.94, 2.67, 9.31], [-6.58, 4.14, 9.3], [-6.57, 1.85, 12.52], [-4.93, 0.39, 12.52], [-6.57, 2.63, 14.63], [-4.93, 4.1, 14.63], [-4.93, 1.85, 17.85], [-6.57, 0.39, 17.85], [-4.93, 2.63, 19.96], [-6.57, 4.1, 19.96], [-6.57, 1.85, 23.18], [-4.93, 0.39, 23.18], [-6.57, 2.63, 25.29], [-4.93, 4.1, 25.29], [-4.94, 1.82, 28.61], [-6.54, 0.31, 28.63], [-4.91, 2.62, 30.75], [-6.62, 4.05, 30.58], [-4.94, 6.38, 7.22], [-6.58, 4.92, 7.21], [-4.94, 7.16, 9.31], [-6.58, 8.62, 9.3], [-6.57, 6.34, 12.52], [-4.93, 4.87, 12.52], [-6.57, 7.11, 14.63], [-4.93, 8.58, 14.63], [-4.93, 6.34, 17.85], [-6.57, 4.87, 17.85], [-4.93, 7.11, 19.96], [-6.57, 8.58, 19.96], [-6.57, 6.34, 23.18], [-4.93, 4.87, 23.18], [-6.57, 7.11, 25.29], [-4.93, 8.58, 25.29], [-4.92, 6.29, 28.41], [-6.58, 4.82, 28.45], [-4.97, 6.95, 30.56], [-6.53, 8.51, 30.7], [-1.65, 1.89, 7.22], [-3.3, 0.44, 7.21], [-1.65, 2.67, 9.31], [-3.3, 4.14, 9.3], [-3.29, 1.85, 12.52], [-1.64, 0.39, 12.52], [-3.29, 2.63, 14.63], [-1.64, 4.1, 14.63], [-1.64, 1.85, 17.85], [-3.29, 0.39, 17.85], [-1.64, 2.63, 19.96], [-3.29, 4.1, 19.96], [-3.29, 1.85, 23.18], [-1.64, 0.39, 23.18], [-3.29, 2.63, 25.29], [-1.64, 4.1, 25.29], [-1.64, 1.82, 28.67], [-3.28, 0.36, 28.46], [-1.64, 2.72, 30.79], [-3.31, 4.15, 30.66], [-1.65, 6.38, 7.22], [-3.3, 4.92, 7.21], [-1.65, 7.16, 9.31], [-3.3, 8.62, 9.3], [-3.29, 6.34, 12.52], [-1.64, 4.87, 12.52], [-3.29, 7.11, 14.63], [-1.64, 8.58, 14.63], [-1.64, 6.34, 17.85], [-3.29, 4.87, 17.85], [-1.64, 7.11, 19.96], [-3.29, 8.58, 19.96], [-3.29, 6.34, 23.18], [-1.64, 4.87, 23.18], [-3.29, 7.11, 25.29], [-1.64, 8.58, 25.29], [-1.65, 6.28, 28.49], [-3.29, 4.79, 28.48], [-1.6, 6.97, 30.63], [-3.29, 8.4, 30.77], [-8.23, 1.89, 7.22], [-0.01, 0.44, 7.21], [-8.23, 2.67, 9.31], [-0.01, 4.14, 9.3], [0.0, 1.85, 12.52], [-8.22, 0.39, 12.52], [0.0, 2.63, 14.63], [-8.22, 4.1, 14.63], [-8.22, 1.85, 17.85], [0.0, 0.39, 17.85], [-8.22, 2.63, 19.96], [0.0, 4.1, 19.96], [0.0, 1.85, 23.18], [-8.22, 0.39, 23.18], [0.0, 2.63, 25.29], [-8.22, 4.1, 25.29], [-8.21, 1.75, 28.44], [-0.03, 0.31, 28.58], [-8.22, 2.51, 30.53], [0.08, 4.09, 30.57], [1.64, 6.38, 7.22], [-0.01, 4.92, 7.21], [1.64, 7.16, 9.31], [-0.01, 8.62, 9.3], [0.0, 6.34, 12.52], [1.64, 4.87, 12.52], [0.0, 7.11, 14.63], [1.64, 8.58, 14.63], [1.64, 6.34, 17.85], [0.0, 4.87, 17.85], [1.64, 7.11, 19.96], [0.0, 8.58, 19.96], [0.0, 6.34, 23.18], [1.64, 4.87, 23.18], [0.0, 7.11, 25.29], [1.64, 8.58, 25.29], [1.66, 6.31, 28.5], [0.02, 4.82, 28.45], [1.64, 7.09, 30.63], [-0.04, 8.52, 30.56], [-9.4, 1.24, 50.41], [0.43, 3.0, 49.51], [-1.31, 4.0, 49.7], [3.01, 8.93, 49.0], [-7.82, 3.65, 48.6], [-2.42, 2.91, 47.86], [-4.68, 3.29, 47.25], [-8.8, 2.6, 46.69], [-1.09, 3.29, 45.92], [-0.93, 5.32, 45.53], [-7.2, 3.09, 44.97], [-1.86, 2.1, 44.4], [-3.88, 2.63, 44.04], [-8.3, 1.87, 43.23], [-0.71, 2.37, 42.67], [-0.43, 4.65, 42.07], [-6.98, 2.36, 41.32], [-1.35, 1.41, 40.94], [-3.24, 2.16, 40.36], [-3.38, 4.16, 39.79], [0.08, 1.7, 39.43], [0.04, 3.93, 38.63], [-2.21, 4.43, 38.06], [-0.77, 0.73, 37.41], [1.4, 4.42, 36.79], [-2.83, 3.43, 36.33], [-9.07, 1.23, 35.7], [0.68, 3.3, 35.22], [-1.36, 3.71, 34.78], [-6.08, 3.02, 34.39], [-8.17, 3.45, 33.48], [-1.77, 2.23, 32.96], [-5.02, 4.23, 50.41], [-5.05, 5.99, 49.51], [-6.79, 6.99, 49.7], [-5.75, 2.96, 49.0], [-3.44, 6.64, 48.6], [1.97, 5.9, 47.86], [-0.3, 6.28, 47.25], [-4.41, 5.59, 46.69], [-6.57, 6.28, 45.92], [-6.41, 8.31, 45.53], [-2.82, 6.08, 44.97], [-7.34, 5.09, 44.4], [0.5, 5.62, 44.04], [-3.92, 4.86, 43.23], [-6.19, 5.36, 42.67], [-5.91, 7.64, 42.07], [-2.6, 5.35, 41.32], [-6.83, 4.4, 40.94], [1.14, 5.15, 40.36], [1.01, 7.15, 39.79], [-5.4, 4.69, 39.43], [-5.43, 6.92, 38.63], [2.17, 7.43, 38.06], [-6.28, 3.71, 37.43], [-4.09, 7.41, 36.78], [1.59, 6.43, 36.33], [-4.68, 4.22, 35.77], [-4.84, 6.27, 35.24], [-6.87, 6.65, 34.78], [-1.73, 6.01, 34.37], [-3.86, 6.3, 33.47], [1.75, 5.35, 32.02], [-0.64, 7.22, 50.41], [-3.95, 0.02, 49.51], [-5.69, 1.01, 49.7], [-1.37, 5.95, 49.0], [-2.34, 0.67, 48.6], [-3.51, 8.88, 47.86], [-9.06, 0.3, 47.25], [-0.03, 8.58, 46.69], [-5.48, 0.3, 45.92], [-5.31, 2.33, 45.53], [-1.73, 0.1, 44.97], [-2.96, 8.08, 44.4], [-4.98, 8.61, 44.04], [0.46, 7.85, 43.23], [-1.81, 8.35, 42.67], [-4.81, 1.66, 42.07], [1.78, 8.34, 41.32], [-2.45, 7.39, 40.94], [-4.33, 8.14, 40.36], [-7.76, 1.18, 39.79], [-1.01, 7.68, 39.43], [-4.34, 0.95, 38.63], [-6.6, 1.45, 38.06], [-1.92, 6.69, 37.45], [-2.97, 1.42, 36.78], [-7.22, 0.45, 36.34], [-0.32, 7.18, 35.79], [-3.7, 0.23, 35.27], [-5.74, 0.75, 34.86], [2.66, 8.95, 34.34], [-2.81, 0.25, 33.47], [-3.18, 8.46, 33.01]], "largest_force_eV_per_A": 0.021}, "notes_on_the_results": {"warnings": ["r²SCAN all but closes P's gap, so its edges are less sure.", "In r²SCAN's narrower gaps the two crystals' bands overlap, so charge that passes between them may make the offsets too small.", "The crystals have begun to react or mix, and the values include that. These atoms have lost at least half of their shortest bonds to their own crystal, and are bonded to the other: 1 Cu of CuBSe₂ (from Se to P)."]}, "run_times": ["structure search with the learned potential PET-MAD and D3 (216 atoms): 644 s on 16 vCPUs (AMD EPYC).", "r²SCAN+rVV10 potentials and edges of a bulk crystal in our DFT code, 2 runs (4 to 8 atoms): 6 to 9 s each on 16 vCPUs (AMD EPYC).", "HSE06 band edges of a bulk crystal in our DFT code, 2 runs (4 to 8 atoms): 7 to 15 s each on 16 vCPUs (AMD EPYC).", "r²SCAN+rVV10 relaxation of a slab in our DFT code, 5 runs (96 to 216 atoms): 111 to 714 s each on 16 vCPUs (AMD EPYC).", "r²SCAN+rVV10 single point of a slab in our DFT code, 5 runs (96 to 216 atoms): 75 to 481 s each on 16 vCPUs (AMD EPYC)."]}